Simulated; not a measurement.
{"formula": "Sc5Bi3S", "space_group": "P6_3/mcm", "property": "plasma frequency and Fermi velocity", "method": {"name": "r²SCAN", "program": "The DFT code and BoltzTraP2 26.3.1", "known_error": "In our tests on 28 metals, its plasma frequencies missed the measured ones by 13% in the median and were mostly too high, most of all in the magnets Fe and FeSn, at 1.7 and 2.6 times the measured."}, "notes": ["BoltzTraP2 interpolated the bands from 1911 irreducible k-points. The sums over the Fermi surface are at 300 K, without spin–orbit coupling. The plasma frequency is Drude's, unscreened. All electrons are taken to have one mean free path λ, which isn't calculated. Correlations that make electrons heavier are left out.", "These are the figures of the magnetic order that is given, and can change much with that order."], "caution": "The crystal's structure or ground state is in some doubt; see the notes after the results.", "structure": {"cell": {"a": 8.64, "c": 6.271}, "sites": [["Sc", "4d", "1/3", "2/3", 0], ["Sc", "6g", 0.2447, 0, 0.25], ["Bi", "6g", 0.6021, 0, 0.25], ["S", "2b", 0, 0, 0]], "relaxed_in": "r²SCAN", "starting_structure": "a guess, made by putting other elements into another crystal's structure, and relaxing or resizing it with learned potentials"}, "values": {"plasma_frequency_eV": 2.01, "rms_fermi_velocity_1e5_m_per_s": 2.25, "resistivity_times_mean_free_path_1e-16_ohm_m2": 30.4, "lowest_plasma_frequency_eV": 1.67, "highest_plasma_frequency_eV": 2.56, "resistivity_times_mean_free_path_along_best_axis_1e-16_ohm_m2": 19.9, "resistivity_times_mean_free_path_along_worst_axis_1e-16_ohm_m2": 41.3, "spin_polarisation_of_current_percent": 14}, "ground_state": {"method": "r²SCAN", "program": "dft", "energy_above_hull_meV_per_atom": 18, "magnetic_order": "ferromagnetic", "kind_of_order_is_decided_in_this_method": false}, "notes_on_the_results": {"notes": ["The plasma frequency is 1.67 eV in the ab plane and 2.56 along c, with a root mean square of 2.01.", "The resistivity times λ is 41.3 × 10⁻¹⁶ Ω m² in the ab plane and 19.9 along c, with a harmonic mean of 30.4.", "The mean plasma frequency is 1.52 eV for the majority spin and 1.32 eV for the minority spin, which add in squares. In these sums the two spins have 0.28 and 0.41 states per eV and atom, with root-mean-square velocities of 2.68 and 1.90 × 10⁵ m/s. With one relaxation time, the current's spin polarisation is 14%, in favour of the majority spin.", "The remaining notes are on the crystal's structure and ground state.", "The magnetic order is undecided, since the lowest states are too close to rank with confidence. DFT often gives a metal weak moments that the real one lacks, so this one's may not be real."]}, "run_times": {"this_property": ["r²SCAN single point with band energies, 14 runs (18 atoms, 288 k-points, spin-polarised): from 38 s (bands at 60 k-points) to 2.1 min (bands at 637 k-points) on 16 vCPUs (AMD EPYC), summing to 21 min.", "BoltzTraP2, band interpolation and Boltzmann transport, 6 runs (18 atoms, 19 bands): from 4 s (35 irreducible k-points) to 49 s (1,911 irreducible k-points) on 4 vCPUs (AMD EPYC), summing to 83 s.", "Together these used 5.6 vCPU-hours."]}}